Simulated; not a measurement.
{"material": "Ia-3 In₂O₃(100) on Fm-3m KF(100)", "family": "junctions of semiconductors and insulators", "design": {"substrate": "KF", "film": "In2O3", "fit": 1}, "method": "One abrupt interface between two stoichiometric slabs in vacuum, at 0 K, with the film strained to the substrate. Indices are on the axes of each space group's standard setting. Each crystal was relaxed beforehand in r²SCAN+rVV10 in VASP. The learned potential PET-MAD ranked its faces and endings, and with D3 chose the arrangement, and but for magnetic metals and some other magnets set the film's thinning and inner displacements and each slab's far face, which DFT holds as they are. r²SCAN+rVV10 in our DFT code (PAW, 480 eV, dipole correction) relaxed up to 6 Å on each side of the interface, and the same atoms of each slab alone, for up to three pairs of endings. The values are those of the pair with the highest work of separation less the cost of its two cuts, which is the potential's less what the bare slabs gain in DFT. That pair's bare film is then compared, by its shape, with a table, made once beforehand, of the substrates that this library's calculations relaxed for the same cut of its face. Here the most like of them lies clearly above the lowest in a cell that tiles this one, of those with no more paired anions. So the film is also started from that lowest slab, strained to fit, and relaxed and run in the same way as the search's. It ends 0.26 J/m² lower, so the work of separation, the film's bare levels and the dipole are that film's. The field that carries the film's band edges to the interface in the joined cell is still fitted with the search's own film. Band edges are those of the unstrained bulk crystals in HSE06, plus any spin–orbit shift, lined up by the atoms' potentials in each slab's middle, and followed to the interface along any field there. The spin–orbit shifts of In₂O₃ are from r²SCAN in VASP.", "check_against_measurements": {"summary": "The valence offsets were compared with published measurements on 103 pairs, whatever face was measured, and the conduction offsets on 40, many of them derived from measured gaps. They were 0.91 and 0.93 eV off (root mean square). Half of the valence offsets were within 0.38 eV, but 19 missed by over 1 eV, and the worst by 3.9 eV. Sorted afterwards, those with a face that is said to be made neutral by a partly filled plane, or with a warning of a field, did no better than predicting no change, and those with a gap of over 6 eV were about 1.2 eV off. The work and the dipole are unchecked. About a fifth of the library was added after this comparison: most of its magnets, ordered alloys and semimetals, every crystal of over 24 atoms, and those with Pr, Nd or a noble gas.", "properties": {"valence offset": {"bar": "missed, with a mean error in a change of 0.92 eV, against a bar of 0.35 and 1.76 for predicting no change", "least_change_taken_as_resolved": "0.95 eV"}, "conduction offset": {"bar": "missed, with a mean error in a change of 0.70 eV, against a bar of 0.35 and 1.42 for predicting no change", "least_change_taken_as_resolved": "0.95 eV"}}}, "known_limit": "Our DFT code often warns that a k-mesh, which is shifted off Γ, lacks the crystal's symmetry. For 107 bulk crystals with that warning, the HSE06 gaps were within 0.1 eV of VASP's. Its effect on the slabs is untested.", "warnings": ["Only those faces of In₂O₃ that have small cells were tried, so it may have one of lower energy.", "Nothing tests how far the two crystals would react in time, or whether this interface could be grown. Other faces, endings or oxygen contents can give very different values."], "caution": "Some of these results are doubtful; see the notes after them.", "substrate": {"formula": "KF", "space_group": "Fm-3m", "lattice_lengths_A": [5.277, 5.277, 5.277], "face": "(100)", "cells_in_the_ending": 1, "outer_planes_before_relaxing": "KF, KF at 2.6 Å", "on_the_relaxed_bare_face": "each element's outermost atom lies at a depth of 0.0 Å for K and 0.0 Å for F", "hse06_gap_eV": 8.4, "r2scan_rvv10_gap_without_spin_orbit_coupling_eV": 6.93, "spin_orbit_coupling_included": false, "bare_ionisation_energy_eV": 7.68, "bare_electron_affinity_eV": -0.72}, "film": {"formula": "In2O3", "space_group": "Ia-3", "lattice_lengths_A": [10.15, 10.15, 10.15], "face": "(100)", "cells_in_the_ending": 1, "outer_planes_before_relaxing": "O, In₂ at 1.2 Å, In₂ at 1.5 Å, O₇ at 2.4 Å (the cut goes through a plane of O₈, and leaves it partly filled, with O)", "on_the_relaxed_bare_face": "each element's outermost atom lies at a depth of 0.0 Å for O and 1.2 Å for In", "note": "The lattice lengths are the unstrained crystal's, and the bare levels the strained film's.", "hse06_gap_eV": 2.6, "r2scan_rvv10_gap_without_spin_orbit_coupling_eV": 1.61, "spin_orbit_coupling_included": true, "bare_ionisation_energy_eV": 8.36, "bare_electron_affinity_eV": 5.76}, "fit": "1 cell of In₂O₃(100) on 8 of KF(100), with [010] along [001], in 111.4 Å² and 272 atoms; the film is strained by +4.0% and +4.0% in the plane and −4.0% along its normal", "values": {"valence_offset_eV": 0.87, "conduction_offset_eV": -4.92, "work_of_separation_J_per_m2": 0.65, "shortest_distance_across_A": 2.05, "interface_dipole_eV": 1.57, "alignment": "straddling (type I), with the lower conduction edge in In₂O₃ and the higher valence edge in In₂O₃"}, "standard_errors": {}, "definitions": {"valence_offset_eV": "The film's valence edge less the substrate's.", "conduction_offset_eV": "The film's conduction edge less the substrate's.", "work_of_separation_J_per_m2": "The energy to part the interface into two relaxed slabs, with the film still strained.", "shortest_distance_across_A": "The shortest distance between an atom of the substrate and one of the film.", "interface_dipole_eV": "How far joining raises the film's levels against the substrate's, from where a common vacuum level puts them."}, "search": ["the learned potential PET-MAD, with D3's dispersion, relaxed 32 placings of 2 pairs of endings, and has a work of separation of 0.96 J/m² for this one, against its own bare slabs", "KF ends, before relaxing and in one cell of its face, in KF, KF at 2.6 Å", "In₂O₃ ends, before relaxing and in one cell of its face, in O, In₂ at 1.2 Å, In₂ at 1.5 Å, O₇ at 2.4 Å (the cut goes through a plane of O₈, and leaves it partly filled, with O)"], "other_endings": ["with In₂O₃ ending in O₂, In₂ at 1.2 Å, In₂ at 1.5 Å, O₆ at 2.3 Å (the cut goes through a plane of O₈, and leaves it partly filled, with O₂), the search's own cells rank 0.19 J/m² behind in the same DFT, and that pair was taken no further"], "bonding": "shortest distance across 2.05 Å (In–F, the film's atom first); contacts within 1.17 times their covalent radii and 0.7 Å of both atoms' shortest: In–F 3.6 per nm² at 2.05–2.14 Å, O–K 8.1 per nm² at 2.41–3.13 Å, In–K 1.8 per nm² at 3.45–3.99 Å", "structure": {"cell_A": [[7.462, 7.462, 0.0], [-7.462, 7.462, 0.0], [0.0, 0.0, 51.84]], "symbols": "K F K F K F K F K F K F K F K F K F K F K F K F K F K F K F K F K F K F K F K F K F K F K F K F K F K F K F K F K F K F K F K F K F K F K F K F K F K F K F K F K F K F K F K F K F K F K F K F K F K F K F K F K F K F K F K F O In In In In O O O O O O O O O O O In In In In In In In In O O O O O O O O O O O O In In In In In In In In O O O O O O O O O O O O In In In In In In In In O O O O O O O O O O O O In In In In In In In In O O O O O O O O O O O O In In In In In In In In O O O O O O O O O O O O In In In In In In In In O O O O O O O O O O O O In In In In In In In In O O O O O O O O O O O In In In In O", "substrate_atoms": 112, "positions_from_the_learned_potential_A": [[3.73, 11.19, 6.81], [-1.87, 5.6, 6.83], [-1.86, 5.6, 9.46], [-3.73, 3.74, 9.45], [-3.73, 3.73, 12.1], [-1.87, 5.6, 12.1], [-1.87, 5.6, 14.74], [-3.73, 3.73, 14.74], [-3.73, 3.73, 17.38], [-1.87, 5.6, 17.38], [-1.82, 5.58, 20.14], [-3.69, 3.73, 20.02], [-3.67, 3.8, 22.61], [-2.06, 5.84, 23.13], [-3.73, 7.46, 6.81], [-1.87, 9.33, 6.83], [-1.86, 9.34, 9.46], [-3.73, 7.47, 9.45], [-3.73, 7.46, 12.1], [-1.87, 9.33, 12.1], [-1.87, 9.33, 14.74], [-3.73, 7.46, 14.74], [-3.73, 7.46, 17.38], [-1.87, 9.33, 17.38], [-1.87, 9.33, 20.1], [-3.7, 7.45, 20.1], [-4.12, 7.39, 22.92], [-2.05, 9.04, 23.0], [0.0, 14.92, 6.81], [-5.6, 9.33, 6.83], [-5.59, 9.34, 9.46], [0.0, 0.01, 9.45], [0.0, 0.0, 12.1], [1.87, 1.87, 12.1], [1.87, 1.87, 14.74], [0.0, 0.0, 14.74], [0.0, 0.0, 17.38], [1.87, 1.87, 17.38], [1.8, 1.86, 20.01], [-0.04, 14.87, 20.04], [0.07, 14.8, 22.73], [-5.65, 9.24, 22.51], [0.0, 3.73, 6.81], [1.87, 5.6, 6.83], [1.87, 5.6, 9.46], [0.0, 3.74, 9.45], [0.0, 3.73, 12.1], [1.87, 5.6, 12.1], [1.87, 5.6, 14.74], [0.0, 3.73, 14.74], [0.0, 3.73, 17.38], [1.87, 5.6, 17.38], [1.83, 5.56, 20.11], [0.02, 3.8, 19.85], [0.04, 2.57, 24.16], [0.88, 4.97, 23.04], [0.0, 7.46, 6.81], [1.87, 9.33, 6.83], [1.87, 9.34, 9.46], [0.0, 7.47, 9.45], [0.0, 7.46, 12.1], [1.87, 9.33, 12.1], [1.87, 9.33, 14.74], [0.0, 7.46, 14.74], [0.0, 7.46, 17.38], [1.87, 9.33, 17.38], [1.82, 9.41, 20.06], [0.01, 7.47, 20.12], [0.14, 7.53, 22.71], [1.84, 9.5, 22.71], [0.0, 11.19, 6.81], [1.87, 13.06, 6.83], [-5.59, 5.6, 9.46], [0.0, 11.2, 9.45], [-0.0, 11.19, 12.1], [1.87, 13.06, 12.1], [1.87, 13.06, 14.74], [-0.0, 11.19, 14.74], [-0.0, 11.19, 17.38], [1.87, 13.06, 17.38], [1.83, 13.02, 19.96], [-0.07, 11.16, 19.89], [0.87, 11.56, 24.11], [1.9, 12.98, 22.42], [-3.73, 11.19, 6.81], [-1.87, 13.06, 6.83], [-1.86, 13.07, 9.46], [3.73, 3.74, 9.45], [3.73, 3.73, 12.1], [5.6, 5.6, 12.1], [5.6, 5.6, 14.74], [3.73, 3.73, 14.74], [3.73, 3.73, 17.38], [5.6, 5.6, 17.38], [-1.84, 13.01, 20.14], [3.73, 3.74, 20.04], [3.46, 3.66, 22.61], [-1.4, 12.72, 23.16], [3.73, 7.46, 6.81], [5.6, 9.33, 6.83], [-1.86, 1.87, 9.46], [3.73, 7.47, 9.45], [3.73, 7.46, 12.1], [5.6, 9.33, 12.1], [-1.87, 1.87, 14.74], [3.73, 7.46, 14.74], [3.73, 7.46, 17.38], [-1.87, 1.87, 17.38], [-1.76, 1.92, 19.98], [3.72, 7.45, 20.06], [3.86, 8.04, 22.57], [-1.71, 2.07, 22.49], [3.64, 9.04, 45.03], [-5.35, 5.73, 42.97], [5.18, 9.53, 43.85], [1.6, 2.01, 43.33], [2.09, 9.25, 43.68], [-0.36, 1.29, 43.43], [1.79, 7.21, 43.02], [2.68, 11.36, 43.36], [-3.82, 9.78, 43.13], [0.04, 13.03, 42.83], [-1.91, 3.8, 42.83], [-1.89, 7.16, 42.88], [0.28, 9.55, 42.66], [1.45, 3.82, 42.36], [3.77, 9.18, 42.18], [-5.48, 7.65, 42.39], [-3.68, 3.69, 41.49], [-0.07, 7.48, 41.99], [3.43, 3.74, 41.57], [7.22, 7.36, 41.67], [-3.36, 8.02, 41.8], [3.2, 7.32, 41.48], [-0.41, 3.71, 41.45], [-0.02, 11.3, 41.6], [-0.16, 5.65, 40.72], [-1.98, 11.16, 40.8], [-4.1, 5.76, 40.96], [5.27, 7.4, 40.79], [-4.26, 9.5, 40.34], [0.04, 1.74, 40.45], [1.82, 10.96, 40.4], [1.49, 7.84, 40.3], [0.02, 13.17, 40.15], [-2.01, 7.81, 40.14], [-2.09, 3.64, 40.01], [3.28, 5.5, 40.36], [5.42, 5.62, 39.53], [-2.06, 5.8, 39.53], [1.36, 5.94, 39.2], [5.65, 9.11, 39.2], [1.92, 12.86, 39.23], [-2.35, 9.62, 39.15], [1.64, 9.41, 38.87], [1.64, 1.9, 38.89], [-0.46, 9.28, 38.19], [-5.92, 7.28, 38.19], [1.77, 4.05, 38.19], [3.77, 9.52, 38.19], [-3.64, 5.55, 38.07], [-0.52, 5.78, 38.07], [-2.2, 11.57, 38.07], [5.51, 7.22, 38.07], [-0.25, 2.07, 37.65], [1.52, 11.3, 37.65], [-3.91, 9.26, 37.65], [1.79, 7.5, 37.65], [3.52, 3.8, 36.78], [7.25, 7.53, 36.78], [3.52, 11.26, 36.78], [-0.21, 7.53, 36.78], [3.76, 7.77, 36.78], [-4.19, 7.29, 36.78], [-0.45, 11.03, 36.78], [0.03, 4.04, 36.78], [-0.17, 12.99, 35.91], [-1.94, 3.77, 35.91], [3.48, 5.8, 35.91], [-2.22, 7.57, 35.91], [3.21, 9.51, 35.49], [0.1, 9.28, 35.49], [1.78, 3.49, 35.49], [-5.93, 7.84, 35.49], [0.04, 5.79, 35.37], [5.5, 7.78, 35.37], [-2.2, 11.01, 35.37], [-4.19, 5.55, 35.37], [-2.08, 5.67, 34.68], [5.39, 5.67, 34.68], [1.41, 13.38, 34.34], [-1.83, 9.15, 34.34], [1.9, 5.41, 34.34], [5.14, 9.65, 34.34], [1.65, 1.94, 34.0], [1.65, 9.4, 34.01], [-0.46, 1.82, 33.32], [1.54, 7.28, 33.32], [1.77, 11.51, 33.32], [-3.69, 9.52, 33.32], [3.83, 5.55, 33.2], [-0.52, 13.25, 33.19], [-2.2, 4.11, 33.2], [-1.95, 7.22, 33.2], [-0.25, 9.53, 32.78], [1.52, 3.84, 32.78], [3.56, 9.26, 32.78], [-5.67, 7.5, 32.78], [3.52, 11.26, 31.91], [-0.21, 7.53, 31.91], [3.52, 3.8, 31.91], [7.25, 7.53, 31.91], [-3.7, 7.77, 31.91], [3.28, 7.29, 31.91], [-0.45, 3.56, 31.91], [0.03, 11.5, 31.91], [-0.17, 5.53, 31.03], [-1.94, 11.23, 31.04], [-3.98, 5.8, 31.03], [5.25, 7.57, 31.04], [-4.25, 9.51, 30.62], [0.1, 1.82, 30.62], [1.78, 10.95, 30.62], [1.53, 7.84, 30.62], [0.04, 13.25, 30.49], [-1.96, 7.78, 30.49], [-2.2, 3.55, 30.49], [3.27, 5.55, 30.5], [5.38, 5.64, 29.83], [-2.07, 5.71, 29.81], [1.41, 5.95, 29.49], [5.68, 9.12, 29.48], [1.93, 12.93, 29.49], [-2.4, 9.62, 29.46], [1.71, 9.44, 29.15], [1.63, 1.8, 29.15], [-0.44, 9.34, 28.54], [-6.01, 7.21, 28.39], [1.67, 3.98, 28.68], [3.84, 9.58, 28.23], [-3.61, 5.68, 28.33], [-0.48, 5.91, 28.27], [-2.28, 11.5, 28.31], [5.56, 7.2, 28.39], [-0.29, 1.97, 27.94], [1.61, 11.34, 27.91], [-4.0, 9.21, 27.88], [1.84, 7.67, 27.9], [3.28, 3.75, 27.12], [7.18, 7.46, 26.81], [-3.78, 3.96, 27.11], [-0.15, 7.75, 27.06], [3.89, 7.69, 27.15], [-4.5, 7.24, 26.78], [-0.41, 11.17, 27.26], [-0.03, 3.96, 27.32], [-0.61, 12.86, 26.11], [-1.8, 3.92, 26.21], [3.35, 5.79, 26.53], [-2.47, 7.62, 26.03], [-0.18, 9.59, 25.82], [1.47, 3.79, 25.91], [-6.1, 7.83, 25.59], [-0.0, 6.52, 25.36], [5.35, 7.77, 25.61], [-3.06, 11.05, 25.28], [-4.1, 5.34, 25.54], [-2.0, 5.72, 25.2], [5.03, 5.69, 25.0], [-2.05, 9.37, 25.03], [1.8, 5.55, 24.88], [3.39, 6.0, 23.75]], "relaxed_positions_A": [[3.73, 11.19, 6.81], [-1.87, 5.6, 6.83], [-1.86, 5.6, 9.46], [-3.73, 3.74, 9.45], [-3.73, 3.73, 12.1], [-1.87, 5.6, 12.1], [-1.87, 5.6, 14.74], [-3.73, 3.73, 14.74], [-3.73, 3.73, 17.38], [-1.87, 5.6, 17.38], [-1.82, 5.57, 20.09], [-3.69, 3.72, 20.04], [-3.64, 3.79, 22.62], [-2.05, 5.83, 23.15], [-3.73, 7.46, 6.81], [-1.87, 9.33, 6.83], [-1.86, 9.34, 9.46], [-3.73, 7.47, 9.45], [-3.73, 7.46, 12.1], [-1.87, 9.33, 12.1], [-1.87, 9.33, 14.74], [-3.73, 7.46, 14.74], [-3.73, 7.46, 17.38], [-1.87, 9.33, 17.38], [-1.88, 9.33, 20.06], [-3.7, 7.44, 20.12], [-4.08, 7.39, 22.82], [-2.03, 9.05, 23.0], [0.0, 14.92, 6.81], [-5.6, 9.33, 6.83], [-5.59, 9.34, 9.46], [0.0, 0.01, 9.45], [0.0, 0.0, 12.1], [1.87, 1.87, 12.1], [1.87, 1.87, 14.74], [0.0, 0.0, 14.74], [0.0, 0.0, 17.38], [1.87, 1.87, 17.38], [1.79, 1.87, 20.0], [-0.03, 14.87, 20.04], [0.08, 14.8, 22.68], [-5.63, 9.24, 22.51], [0.0, 3.73, 6.81], [1.87, 5.6, 6.83], [1.87, 5.6, 9.46], [0.0, 3.74, 9.45], [0.0, 3.73, 12.1], [1.87, 5.6, 12.1], [1.87, 5.6, 14.74], [0.0, 3.73, 14.74], [0.0, 3.73, 17.38], [1.87, 5.6, 17.38], [1.83, 5.56, 20.08], [0.02, 3.79, 19.85], [0.07, 2.56, 24.14], [0.89, 4.95, 23.06], [0.0, 7.46, 6.81], [1.87, 9.33, 6.83], [1.87, 9.34, 9.46], [0.0, 7.47, 9.45], [0.0, 7.46, 12.1], [1.87, 9.33, 12.1], [1.87, 9.33, 14.74], [0.0, 7.46, 14.74], [0.0, 7.46, 17.38], [1.87, 9.33, 17.38], [1.81, 9.42, 20.05], [0.01, 7.47, 20.13], [0.15, 7.51, 22.7], [1.84, 9.5, 22.72], [0.0, 11.19, 6.81], [1.87, 13.06, 6.83], [-5.59, 5.6, 9.46], [0.0, 11.2, 9.45], [0.0, 11.19, 12.1], [1.87, 13.06, 12.1], [1.87, 13.06, 14.74], [0.0, 11.19, 14.74], [0.0, 11.19, 17.38], [1.87, 13.06, 17.38], [1.83, 13.0, 19.95], [-0.08, 11.16, 19.9], [0.84, 11.55, 24.07], [1.92, 12.98, 22.41], [-3.73, 11.19, 6.81], [-1.87, 13.06, 6.83], [-1.86, 13.07, 9.46], [3.73, 3.74, 9.45], [3.73, 3.73, 12.1], [5.6, 5.6, 12.1], [5.6, 5.6, 14.74], [3.73, 3.73, 14.74], [3.73, 3.73, 17.38], [5.6, 5.6, 17.38], [-1.84, 13.01, 20.1], [3.73, 3.73, 20.05], [3.47, 3.68, 22.61], [-1.39, 12.73, 23.19], [3.73, 7.46, 6.81], [5.6, 9.33, 6.83], [-1.86, 1.87, 9.46], [3.73, 7.47, 9.45], [3.73, 7.46, 12.1], [5.6, 9.33, 12.1], [-1.87, 1.87, 14.74], [3.73, 7.46, 14.74], [3.73, 7.46, 17.38], [-1.87, 1.87, 17.38], [-1.76, 1.92, 19.97], [3.71, 7.45, 20.05], [3.85, 8.03, 22.54], [-1.69, 2.03, 22.48], [3.64, 9.05, 45.04], [-5.35, 5.73, 42.97], [5.18, 9.53, 43.86], [1.6, 2.02, 43.34], [2.09, 9.25, 43.69], [-0.36, 1.29, 43.44], [1.79, 7.21, 43.03], [2.67, 11.37, 43.37], [-3.83, 9.78, 43.14], [0.04, 13.03, 42.84], [-1.91, 3.81, 42.84], [-1.89, 7.16, 42.89], [0.27, 9.56, 42.67], [1.44, 3.82, 42.36], [3.77, 9.18, 42.19], [-5.48, 7.65, 42.4], [-3.68, 3.7, 41.5], [-0.07, 7.49, 42.0], [3.43, 3.74, 41.58], [7.22, 7.36, 41.68], [-3.36, 8.02, 41.81], [3.2, 7.33, 41.49], [-0.41, 3.71, 41.46], [-0.02, 11.31, 41.61], [-0.16, 5.66, 40.73], [-1.98, 11.16, 40.81], [-4.1, 5.76, 40.97], [5.27, 7.41, 40.8], [-4.26, 9.5, 40.34], [0.04, 1.75, 40.46], [1.82, 10.96, 40.41], [1.49, 7.84, 40.31], [0.02, 13.17, 40.16], [-2.01, 7.81, 40.15], [-2.09, 3.65, 40.02], [3.28, 5.5, 40.37], [5.42, 5.62, 39.54], [-2.07, 5.8, 39.54], [1.36, 5.95, 39.21], [5.65, 9.12, 39.2], [1.92, 12.86, 39.24], [-2.35, 9.63, 39.16], [1.64, 9.41, 38.88], [1.64, 1.9, 38.9], [-0.46, 9.28, 38.2], [-5.93, 7.29, 38.2], [1.77, 4.06, 38.2], [3.77, 9.52, 38.2], [-3.64, 5.55, 38.08], [-0.52, 5.79, 38.08], [-2.2, 11.58, 38.08], [5.51, 7.23, 38.08], [-0.25, 2.07, 37.66], [1.51, 11.3, 37.66], [-3.91, 9.27, 37.66], [1.79, 7.5, 37.66], [3.52, 3.8, 36.79], [7.25, 7.54, 36.79], [3.52, 11.27, 36.79], [-0.21, 7.54, 36.79], [3.76, 7.77, 36.79], [-4.19, 7.3, 36.79], [-0.46, 11.03, 36.79], [0.03, 4.04, 36.79], [-0.17, 13.0, 35.92], [-1.94, 3.77, 35.92], [3.48, 5.8, 35.92], [-2.22, 7.57, 35.92], [3.21, 9.52, 35.5], [0.09, 9.29, 35.5], [1.77, 3.5, 35.5], [-5.93, 7.84, 35.5], [0.04, 5.79, 35.38], [5.5, 7.78, 35.38], [-2.2, 11.02, 35.38], [-4.19, 5.55, 35.38], [-2.08, 5.67, 34.69], [5.39, 5.67, 34.69], [1.4, 13.39, 34.35], [-1.83, 9.15, 34.35], [1.9, 5.42, 34.35], [5.13, 9.65, 34.35], [1.65, 1.94, 34.01], [1.65, 9.4, 34.02], [-0.46, 1.82, 33.33], [1.54, 7.29, 33.33], [1.77, 11.52, 33.33], [-3.69, 9.52, 33.33], [3.82, 5.55, 33.2], [-0.52, 13.25, 33.2], [-2.2, 4.11, 33.21], [-1.96, 7.23, 33.21], [-0.25, 9.54, 32.79], [1.51, 3.84, 32.79], [3.56, 9.27, 32.79], [-5.67, 7.5, 32.79], [3.52, 11.27, 31.92], [-0.21, 7.54, 31.91], [3.52, 3.8, 31.92], [7.25, 7.54, 31.91], [-3.7, 7.77, 31.92], [3.27, 7.3, 31.91], [-0.46, 3.57, 31.92], [0.03, 11.5, 31.91], [-0.17, 5.54, 31.04], [-1.94, 11.23, 31.04], [-3.98, 5.8, 31.04], [5.24, 7.57, 31.04], [-4.25, 9.52, 30.63], [0.09, 1.82, 30.63], [1.77, 10.96, 30.62], [1.53, 7.84, 30.62], [0.04, 13.25, 30.5], [-1.96, 7.78, 30.5], [-2.2, 3.56, 30.5], [3.27, 5.55, 30.5], [5.38, 5.64, 29.82], [-2.07, 5.72, 29.82], [1.41, 5.96, 29.49], [5.68, 9.12, 29.48], [1.93, 12.92, 29.5], [-2.4, 9.63, 29.46], [1.7, 9.44, 29.15], [1.63, 1.8, 29.15], [-0.44, 9.35, 28.56], [-6.01, 7.21, 28.41], [1.66, 3.98, 28.69], [3.83, 9.59, 28.25], [-3.61, 5.67, 28.35], [-0.48, 5.92, 28.28], [-2.29, 11.5, 28.33], [5.55, 7.21, 28.4], [-0.28, 1.98, 27.95], [1.61, 11.34, 27.92], [-4.0, 9.21, 27.89], [1.82, 7.67, 27.91], [3.28, 3.76, 27.13], [7.18, 7.47, 26.82], [-3.78, 3.97, 27.12], [-0.17, 7.75, 27.07], [3.88, 7.7, 27.16], [-4.5, 7.25, 26.79], [-0.42, 11.17, 27.26], [-0.03, 3.97, 27.31], [-0.61, 12.87, 26.14], [-1.81, 3.93, 26.23], [3.35, 5.79, 26.54], [-2.44, 7.63, 26.07], [-0.17, 9.58, 25.83], [1.48, 3.79, 25.92], [-6.1, 7.85, 25.62], [-0.0, 6.5, 25.38], [5.34, 7.77, 25.64], [-3.04, 11.05, 25.31], [-4.09, 5.36, 25.56], [-2.0, 5.73, 25.21], [5.04, 5.7, 25.01], [-2.04, 9.36, 25.03], [1.8, 5.55, 24.89], [3.39, 6.01, 23.76]], "largest_force_eV_per_A": 0.054}, "notes_on_the_results": {"warnings": ["In₂O₃'s bare levels, and so the dipole, are those of its partly filled plane, and may be far from a real surface's. So may the line-up, where the crystals hardly bond.", "The joined cell has rearranged, moving an atom of K in KF by 1.9 Å, and another search could end elsewhere.", "Alone, the slab of In₂O₃ has rearranged, moving an atom of O by 3.0 Å. Its bare levels are that slab's, and the work is measured against it.", "The joined cell is the search's own, and wasn't started again from the lower bare film, so it may not be the lowest. A lower one would have a higher work, and could have another line-up and dipole.", "The comparison with measurements had each search's own bare slabs and joined cell, so it doesn't test a work that is found this way."]}, "run_times": ["structure search with the learned potential PET-MAD and D3 (272 atoms): 1,574 s on 16 vCPUs (AMD EPYC).", "r²SCAN+rVV10 potentials and edges of a bulk crystal in our DFT code, 2 runs (2 to 40 atoms): 5 to 42 s each on 16 vCPUs (AMD EPYC, Intel Xeon).", "HSE06 band edges of a bulk crystal in our DFT code (2 atoms): 5 s on 16 vCPUs (AMD EPYC).", "HSE06 band edges of a bulk crystal in our DFT code (40 atoms): 15 s on 60 vCPUs (AMD EPYC).", "r²SCAN+rVV10 relaxation of a slab in our DFT code, 5 runs (112 to 272 atoms): 55 to 1,427 s each on 16 vCPUs (AMD EPYC).", "r²SCAN+rVV10 single point of a slab in our DFT code, 5 runs (112 to 272 atoms): 56 to 374 s each on 16 vCPUs (AMD EPYC, Intel Xeon).", "r²SCAN+rVV10 relaxation of the film that starts from the table's slab in our DFT code (160 atoms): 274 s on 16 vCPUs (Intel Xeon).", "r²SCAN+rVV10 single point of the film that starts from the table's slab in our DFT code (160 atoms): 124 s on 16 vCPUs (Intel Xeon).", "HSE06 band edges of KF, at listed points and over the zone, in our DFT code (2 atoms): 8 s on 16 vCPUs (Intel Xeon).", "HSE06 band edges of In₂O₃, at listed points and over the zone, in our DFT code (40 atoms): 23 s on 16 vCPUs (Intel Xeon)."]}